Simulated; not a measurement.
{"material": "F-43m NiMnSb(100) on Fd-3m MgRh₂O₄(100)", "family": "metals on semiconductors and insulators", "design": {"substrate": "MgRh2O4", "film": "NiMnSb", "fit": 1}, "method": "One abrupt interface between two stoichiometric slabs in vacuum, at 0 K, with the film strained to the substrate. Indices are on the axes of each space group's standard setting. Each crystal was relaxed beforehand in r²SCAN+rVV10 in VASP. The learned potential PET-MAD ranked its faces and endings, and with D3 chose the arrangement, and but for magnetic metals and some other magnets set the film's thinning and inner displacements and each slab's far face, which DFT holds as they are. r²SCAN+rVV10 in our DFT code (PAW, 480 eV, dipole correction) relaxed up to 6 Å on each side of the interface, and the same atoms of each slab alone, for up to three pairs of endings. The values are those of the pair with the highest work of separation less the cost of its two cuts, which is the potential's less what the bare slabs gain in DFT. Band edges are those of the unstrained bulk crystals in HSE06, plus any spin–orbit shift from r²SCAN in VASP, lined up by the atoms' potentials in each slab's middle, and followed to the interface along any field there.", "check_against_measurements": {"summary": "The barriers were compared with published measurements on 249 pairs, whatever face was measured and with a pair's two barriers related by its measured gap, and were 0.45 eV off for electrons and 0.53 for holes (root mean square), with the largest misses on wide gaps. Their differences between two substrates under one metal beat predicting none, though for electrons only narrowly without the gaps of over 5 eV, but those between two metals on one substrate didn't: they were 0.44 eV off against 0.38, though 70% of those measured at 0.2 eV or more had the right sign. The works were compared with those of 62 pairs, mostly from liquid drops on ceramics or glass and then raised by 28% (the median by which the solid metals' calculated surface energies exceed their liquids' measured surface tensions), and were 0.76 J/m² too high on average, most of all on nitrides, SiC and diamond, and their differences were worse than predicting none (1.04 against 0.54 J/m²). The dipole is unchecked. Where two metals' barriers were calculated to differ by 0.65 eV or more, the measured difference was typically a third of that, so a ranking of metals is the calculation's, and may not hold in real contacts. The 25 electron barriers that were calculated at 0.6 eV or less, with 1.5 eV or more for holes, were 0.5 eV too low on average. About a fifth of the library was added after this comparison: most of its magnets, ordered alloys and semimetals, every crystal of over 24 atoms, and those with Pr, Nd or a noble gas. Eleven electron barriers with those metals, seven of them Cr's, were then 0.77 eV off, or 0.43 without Cr on BN, which was 2.2 eV too low. Three more were stopped unfinished.", "properties": {"electron barrier": {"bar": "missed, with an error in a change of substrate of 0.63 eV, against a bar of 0.40 and 1.31 for predicting no change", "least_change_taken_as_resolved": "0.65 eV"}, "hole barrier": {"bar": "missed, with an error in a change of substrate of 0.80 eV, against a bar of 0.40 and 1.71 for predicting no change", "least_change_taken_as_resolved": "0.8 eV"}}, "failed": {"a barrier's change between two metals on one substrate": "an error of 0.44 eV, against a bar of 0.40 and 0.38 for predicting no change", "work of separation": "an error in a change of 1.04 J/m², against a bar of 0.45 and 0.54 for predicting no change"}}, "known_limit": "Against measurements of liquid metals on crystals with a gap, this method's works of separation did worse than predicting no change. They are those of ideal, clean faces, and can be many times the measured ones, above all on diamond, SiC and nitrides. Our DFT code often warns that a k-mesh, which is shifted off Γ, lacks the crystal's symmetry. For 107 bulk crystals with that warning, the HSE06 gaps were within 0.1 eV of VASP's. Its effect on the slabs is untested.", "warnings": ["r²SCAN often makes a magnetic metal's moments too large, as it may NiMnSb's.", "Nothing tests how far the two crystals would react in time, or whether this interface could be grown. Other faces, endings or oxygen contents can give very different values."], "caution": "Some of these results are doubtful; see the notes after them.", "substrate": {"formula": "MgRh2O4", "space_group": "Fd-3m", "lattice_lengths_A": [8.526, 8.526, 8.526], "face": "(100)", "cells_in_the_ending": 1, "outer_planes_before_relaxing": "RhO₂, Mg at 1.1 Å, Rh₂O₄ at 2.2 Å (the cut goes through a plane of Rh₂O₄, and leaves it partly filled, with RhO₂)", "on_the_relaxed_bare_face": "each element's outermost atom lies at a depth of 0.0 Å for O, 0.3 Å for Rh and 1.4 Å for Mg", "hse06_gap_eV": 3.12, "r2scan_rvv10_gap_without_spin_orbit_coupling_eV": 1.57, "spin_orbit_coupling_included": true, "bare_ionisation_energy_eV": 6.63, "bare_electron_affinity_eV": 3.51}, "film": {"formula": "NiMnSb", "space_group": "F-43m", "lattice_lengths_A": [5.867, 5.867, 5.867], "face": "(100)", "cells_in_the_ending": 1, "outer_planes_before_relaxing": "Ni, MnSb at 1.5 Å, Ni at 2.9 Å", "on_the_relaxed_bare_face": "each element's outermost atom lies at a depth of 0.0 Å for Ni, 1.2 Å for Sb and 1.3 Å for Mn", "note": "The lattice lengths are the unstrained crystal's, and the bare levels the strained film's.", "bare_work_function_eV": 4.03}, "fit": "2 cells of NiMnSb(100) on 1 of MgRh₂O₄(100), with [010] along [011], in 36.3 Å² and 101 atoms; the film is strained by +2.8% and +2.8% in the plane and −3.0% along its normal", "values": {"electron_barrier_eV": 1.34, "hole_barrier_eV": 1.78, "work_of_separation_J_per_m2": 3.39, "shortest_distance_across_A": 1.94, "interface_dipole_eV": -0.82}, "standard_errors": {}, "definitions": {"electron_barrier_eV": "The substrate's conduction edge less the Fermi level.", "hole_barrier_eV": "The Fermi level less the substrate's valence edge.", "work_of_separation_J_per_m2": "The energy to part the interface into two relaxed slabs, with the film still strained.", "shortest_distance_across_A": "The shortest distance between an atom of the substrate and one of the film.", "interface_dipole_eV": "How far joining raises the film's levels against the substrate's, from where a common vacuum level puts them."}, "search": ["the learned potential PET-MAD, with D3's dispersion, relaxed 48 placings of 4 pairs of endings, and has a work of separation of 3.98 J/m² for this one", "MgRh₂O₄ ends, before relaxing and in one cell of its face, in RhO₂, Mg at 1.1 Å, Rh₂O₄ at 2.2 Å (the cut goes through a plane of Rh₂O₄, and leaves it partly filled, with RhO₂)", "NiMnSb ends, before relaxing and in one cell of its face, in Ni, MnSb at 1.5 Å, Ni at 2.9 Å", "the potential has no spin, and was given Ti in place of Mn", "in the search, magnetic NiMnSb kept its bulk's structure throughout"], "other_endings": ["in the same DFT with NiMnSb ending in MnSb, Ni at 1.5 Å, MnSb at 2.9 Å, which ranks 0.71 J/m² behind: electron barrier 1.77 eV, hole barrier 1.35 eV, dipole −0.95 eV and work of separation 2.79 J/m², with a bare work function of 4.33 eV for NiMnSb and Mn–O nearest across (its joined cell's furthest atom, of O, moved 0.32 Å; less sure, for states deep in a bare slab's gap)", "in the same DFT with MgRh₂O₄ ending in another arrangement of the same planes and NiMnSb ending in MnSb, Ni at 1.5 Å, MnSb at 2.9 Å, which ranks 0.78 J/m² behind: electron barrier 1.87 eV, hole barrier 1.25 eV, dipole −1.07 eV and work of separation 2.54 J/m², with a bare ionisation energy of 6.65 eV for MgRh₂O₄, a bare work function of 4.33 eV for NiMnSb and Mn–O nearest across (its joined cell's furthest atom, of O, moved 2.04 Å; less sure, for states deep in a bare slab's gap, a rearranged joined cell and a rearranged bare slab)"], "bonding": "shortest distance across 1.94 Å (Ni–O, the film's atom first); contacts within 1.17 times their covalent radii and 0.7 Å of both atoms' shortest: Ni–O 11.0 per nm² at 1.94–2.04 Å, Mn–O 5.5 per nm² at 1.96–2.01 Å, Mn–Rh 2.8 per nm² at 2.63 Å, Sb–Rh 5.5 per nm² at 2.74–2.83 Å, Ni–Rh 2.8 per nm² at 3.11 Å, Sb–Mg 2.8 per nm² at 3.26 Å", "magnetism": ["bulk NiMnSb is ferromagnetic, with 3.9 µB on Mn and 4.0 µB for each formula unit, which came lowest from 9 collinear starts in VASP's r²SCAN before it was relaxed, by 77 meV for each magnetic atom; longer and non-collinear orders weren't tried, and the real crystal's may differ", "in our DFT code's spheres, which differ from VASP's, its magnetic atoms nearest the interface have 3.5 to 3.6 µB on Mn, against 4.0 µB on Mn at the bare face; inside the slab they have 3.9 µB on Mn", "with spins started as in the bulk, the joined cell has 34.2 µB, and its parts 34.1"], "moments_of_the_structures_atoms_bohr_magnetons": [0.07, 0.17, -0.05, 0.0, -0.04, -0.0, -0.11, -0.02, 0.0, 0.0, 0.0, -0.01, -0.0, -0.01, 0.0, 0.0, -0.0, -0.0, 0.0, -0.0, -0.0, -0.0, -0.0, -0.0, 0.0, -0.0, 0.0, -0.0, -0.0, -0.0, 0.0, -0.0, -0.0, -0.0, -0.0, -0.0, 0.0, 0.0, 0.0, -0.0, -0.0, 0.0, 0.0, 0.0, 0.0, 0.0, 0.0, 0.0, 0.0, 0.0, -0.0, 0.0, 0.0, 0.0, 0.0, 0.0, 0.0, 0.0, 0.0, 0.0, -0.0, 0.0, 0.0, 0.0, 0.01, 0.01, 0.0, -0.0, -0.0, 0.02, 0.03, -0.0, 0.06, 0.0, 0.02, 0.0, 0.07, 4.16, -0.1, 0.11, 3.89, -0.06, 0.22, 3.94, -0.05, 0.22, 3.56, -0.03, 1.05, 4.16, -0.1, 0.12, 3.9, -0.06, 0.23, 3.93, -0.05, 0.27, 3.47, -0.01, -0.51], "structure": {"cell_A": [[6.029, 0.0, 0.0], [0.0, 6.029, 0.0], [0.0, 0.0, 48.0]], "symbols": "O Rh O Mg O O Rh Rh O O Mg O O Rh Rh O O Mg O O Rh Rh O O Mg O O Rh Rh O O Mg O O Rh Rh O O Mg O O Rh Rh O O Mg O O Rh Rh O O Mg O O Rh Rh O O Mg O O Rh Rh O O Mg O O Rh Rh O O Mg O Rh O Mn Sb Ni Mn Sb Ni Mn Sb Ni Mn Sb Ni Mn Sb Ni Mn Sb Ni Mn Sb Ni Mn Sb Ni", "substrate_atoms": 77, "positions_from_the_learned_potential_A": [[4.65, 0.4, 6.97], [3.31, 1.57, 7.38], [1.82, 2.65, 7.48], [5.86, 5.99, 8.36], [3.0, 4.28, 9.45], [3.01, 1.57, 9.37], [1.51, 2.96, 9.35], [4.46, 2.94, 9.39], [6.01, 1.56, 9.47], [6.0, 4.33, 9.4], [3.0, 5.91, 10.47], [4.67, 3.01, 11.44], [1.37, 3.01, 11.45], [6.02, 4.51, 11.49], [6.03, 1.5, 11.5], [1.37, 6.03, 11.59], [4.63, 6.02, 11.58], [3.01, 3.02, 12.55], [0.0, 1.39, 13.55], [0.0, 4.64, 13.55], [4.52, -0.0, 13.63], [1.51, -0.0, 13.63], [3.01, 4.64, 13.71], [3.01, 1.39, 13.71], [-0.0, 3.01, 14.69], [1.62, -0.0, 15.68], [4.41, -0.0, 15.68], [3.01, 1.51, 15.76], [3.01, 4.52, 15.76], [4.41, 3.01, 15.84], [1.62, 3.01, 15.84], [0.0, 0.0, 16.82], [3.01, 4.41, 17.81], [3.01, 1.62, 17.81], [1.51, 3.01, 17.89], [4.52, 3.01, 17.89], [6.03, 1.62, 17.97], [6.03, 4.41, 17.97], [3.01, 6.03, 18.96], [4.64, 3.01, 19.94], [1.39, 3.01, 19.94], [-0.0, 4.52, 20.02], [-0.0, 1.51, 20.02], [1.39, 6.03, 20.1], [4.64, -0.0, 20.1], [3.01, 3.01, 21.09], [0.0, 1.39, 22.07], [0.0, 4.64, 22.07], [4.52, -0.0, 22.15], [1.51, 6.03, 22.15], [3.01, 4.64, 22.24], [3.01, 1.39, 22.24], [-0.0, 3.01, 23.22], [1.62, 6.03, 24.2], [4.41, 6.03, 24.2], [3.01, 1.51, 24.29], [3.01, 4.52, 24.29], [4.41, 3.01, 24.37], [1.62, 3.01, 24.37], [0.0, 6.02, 25.35], [3.02, 4.4, 26.36], [3.01, 1.62, 26.33], [1.49, 3.01, 26.4], [4.53, 3.0, 26.42], [6.01, 1.62, 26.5], [6.01, 4.41, 26.54], [3.1, 0.03, 27.5], [4.71, 2.94, 28.47], [1.4, 2.98, 28.4], [0.0, 4.48, 28.57], [0.05, 1.41, 28.59], [1.41, 5.96, 28.57], [4.63, 5.96, 28.79], [3.08, 3.21, 29.36], [0.08, 4.53, 30.62], [1.3, 0.23, 30.66], [2.67, 1.77, 30.63], [5.75, 1.54, 41.03], [5.75, 4.56, 41.03], [1.23, 0.03, 39.61], [5.75, 4.56, 38.19], [5.75, 1.54, 38.19], [4.25, 0.03, 36.77], [5.75, 1.54, 35.35], [5.75, 4.56, 35.35], [1.23, 0.03, 33.92], [5.75, 4.56, 32.5], [5.75, 1.54, 32.5], [4.25, 0.03, 31.08], [2.74, 4.56, 41.03], [2.74, 1.54, 41.03], [4.25, 3.05, 39.61], [2.74, 1.54, 38.19], [2.74, 4.56, 38.19], [1.23, 3.05, 36.77], [2.74, 4.56, 35.35], [2.74, 1.54, 35.35], [4.25, 3.05, 33.92], [2.74, 1.54, 32.5], [2.74, 4.56, 32.5], [1.23, 3.05, 31.08]], "relaxed_positions_A": [[4.65, 0.4, 6.97], [3.31, 1.57, 7.38], [1.82, 2.65, 7.48], [5.86, 5.99, 8.36], [3.0, 4.28, 9.45], [3.01, 1.57, 9.37], [1.51, 2.96, 9.35], [4.46, 2.94, 9.39], [6.01, 1.56, 9.47], [6.0, 4.33, 9.4], [3.0, 5.91, 10.47], [4.67, 3.01, 11.44], [1.37, 3.01, 11.45], [6.02, 4.51, 11.49], [6.03, 1.5, 11.5], [1.37, 6.03, 11.59], [4.63, 6.02, 11.58], [3.01, 3.02, 12.55], [0.0, 1.39, 13.55], [0.0, 4.64, 13.55], [4.52, 0.0, 13.63], [1.51, 0.0, 13.63], [3.01, 4.64, 13.71], [3.01, 1.39, 13.71], [0.0, 3.01, 14.69], [1.62, 0.0, 15.68], [4.41, 0.0, 15.68], [3.01, 1.51, 15.76], [3.01, 4.52, 15.76], [4.41, 3.01, 15.84], [1.62, 3.01, 15.84], [0.0, 0.0, 16.82], [3.01, 4.41, 17.81], [3.01, 1.62, 17.81], [1.51, 3.01, 17.89], [4.52, 3.01, 17.89], [6.03, 1.62, 17.97], [6.03, 4.41, 17.97], [3.01, 6.03, 18.96], [4.64, 3.01, 19.94], [1.39, 3.01, 19.94], [0.0, 4.52, 20.02], [0.0, 1.51, 20.02], [1.39, 6.03, 20.1], [4.64, 0.0, 20.1], [3.01, 3.01, 21.09], [0.0, 1.39, 22.07], [0.0, 4.64, 22.07], [4.52, 0.0, 22.15], [1.51, 6.03, 22.15], [3.01, 4.64, 22.24], [3.01, 1.39, 22.24], [0.0, 3.01, 23.22], [1.62, 6.03, 24.2], [4.41, 6.03, 24.2], [3.01, 1.51, 24.29], [3.01, 4.52, 24.29], [4.41, 3.01, 24.37], [1.62, 3.01, 24.37], [0.0, 6.04, 25.36], [3.02, 4.4, 26.34], [3.02, 1.63, 26.33], [1.51, 3.01, 26.42], [4.53, 3.01, 26.42], [6.02, 1.63, 26.51], [6.04, 4.4, 26.5], [3.04, 0.01, 27.48], [4.69, 3.03, 28.45], [1.41, 3.03, 28.46], [0.0, 4.55, 28.53], [0.03, 1.49, 28.64], [1.4, 6.03, 28.62], [4.65, 6.02, 28.63], [3.07, 3.0, 29.48], [-0.07, 4.73, 30.56], [1.38, 0.2, 30.7], [3.04, 1.4, 30.53], [5.75, 1.54, 41.03], [5.75, 4.55, 41.03], [1.23, 0.03, 39.61], [5.75, 4.55, 38.19], [5.75, 1.54, 38.19], [4.24, 0.03, 36.76], [5.76, 1.53, 35.33], [5.76, 4.56, 35.33], [1.25, 0.02, 33.8], [5.56, 4.65, 32.53], [5.69, 1.52, 32.52], [4.47, 0.1, 30.65], [2.74, 4.55, 41.03], [2.74, 1.54, 41.03], [4.24, 3.05, 39.61], [2.74, 1.54, 38.19], [2.74, 4.55, 38.19], [1.23, 3.05, 36.76], [2.73, 4.57, 35.3], [2.72, 1.53, 35.32], [4.21, 3.06, 33.92], [2.73, 1.63, 32.45], [2.71, 4.5, 32.35], [0.9, 3.09, 31.1]], "largest_force_eV_per_A": 0.071}, "notes_on_the_results": {"warnings": ["The slab of MgRh₂O₄ carries a field, by which its levels are put 0.16 eV lower at the interface than in its middle. The values are less sure for that.", "Alone, the slab of MgRh₂O₄ has states deep in its gap, as a face that isn't fully reconstructed does. Its bare levels, the dipole and the work may therefore be far from a real surface's, and so may the line-up where the crystals hardly bond."]}, "run_times": ["structure search with the learned potential PET-MAD and D3 (101 atoms): 268 s on 16 vCPUs (AMD EPYC).", "r²SCAN+rVV10 potentials and edges of a bulk crystal in our DFT code (14 atoms): 6 s on 16 vCPUs (AMD EPYC).", "HSE06 band edges of a bulk crystal in our DFT code (14 atoms): 12 s on 16 vCPUs (AMD EPYC).", "r²SCAN+rVV10 relaxation of a slab in our DFT code, 8 runs (24 to 101 atoms): 83 to 3,943 s each on 16 vCPUs (AMD EPYC).", "r²SCAN+rVV10 single point of a slab in our DFT code, 3 runs (101 atoms): 456 to 823 s each on 60 vCPUs (AMD EPYC, Intel Xeon).", "r²SCAN+rVV10 single point of a slab in our DFT code, 4 runs (24 to 77 atoms): 83 to 131 s each on 16 vCPUs (AMD EPYC)."]}